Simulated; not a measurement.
{"material": "Ccce AuSn₄(001) on Fm-3m RbBr(100)", "family": "metals on semiconductors and insulators", "design": {"substrate": "RbBr", "film": "AuSn4", "fit": 1}, "method": "One abrupt interface between two stoichiometric slabs in vacuum, at 0 K, with the film strained to the substrate. Indices are on the axes of each space group's standard setting. Each crystal was relaxed beforehand in r²SCAN+rVV10 in VASP. The learned potential PET-MAD ranked its faces and endings, and with D3 chose the arrangement, and but for magnetic metals and some other magnets set the film's thinning and inner displacements and each slab's far face, which DFT holds as they are. r²SCAN+rVV10 in our DFT code (PAW, 480 eV, dipole correction) relaxed up to 6 Å on each side of the interface, and the same atoms of each slab alone, for up to three pairs of endings. The values are those of the pair with the highest work of separation less the cost of its two cuts, which is the potential's less what the bare slabs gain in DFT. Band edges are those of the unstrained bulk crystals in HSE06, plus any spin–orbit shift from r²SCAN in VASP, lined up by the atoms' potentials in each slab's middle, and followed to the interface along any field there.", "check_against_measurements": {"summary": "The barriers were compared with published measurements on 249 pairs, whatever face was measured and with a pair's two barriers related by its measured gap, and were 0.45 eV off for electrons and 0.53 for holes (root mean square), with the largest misses on wide gaps. Their differences between two substrates under one metal beat predicting none, though for electrons only narrowly without the gaps of over 5 eV, but those between two metals on one substrate didn't: they were 0.44 eV off against 0.38, though 70% of those measured at 0.2 eV or more had the right sign. The works were compared with those of 62 pairs, mostly from liquid drops on ceramics or glass and then raised by 28% (the median by which the solid metals' calculated surface energies exceed their liquids' measured surface tensions), and were 0.76 J/m² too high on average, most of all on nitrides, SiC and diamond, and their differences were worse than predicting none (1.04 against 0.54 J/m²). The dipole is unchecked. Where two metals' barriers were calculated to differ by 0.65 eV or more, the measured difference was typically a third of that, so a ranking of metals is the calculation's, and may not hold in real contacts. The 25 electron barriers that were calculated at 0.6 eV or less, with 1.5 eV or more for holes, were 0.5 eV too low on average. About a fifth of the library was added after this comparison: most of its magnets, ordered alloys and semimetals, every crystal of over 24 atoms, and those with Pr, Nd or a noble gas. Eleven electron barriers with those metals, seven of them Cr's, were then 0.77 eV off, or 0.43 without Cr on BN, which was 2.2 eV too low. Three more were stopped unfinished.", "properties": {"electron barrier": {"bar": "missed, with an error in a change of substrate of 0.63 eV, against a bar of 0.40 and 1.31 for predicting no change", "least_change_taken_as_resolved": "0.65 eV"}, "hole barrier": {"bar": "missed, with an error in a change of substrate of 0.80 eV, against a bar of 0.40 and 1.71 for predicting no change", "least_change_taken_as_resolved": "0.8 eV"}}, "failed": {"a barrier's change between two metals on one substrate": "an error of 0.44 eV, against a bar of 0.40 and 0.38 for predicting no change", "work of separation": "an error in a change of 1.04 J/m², against a bar of 0.45 and 0.54 for predicting no change"}}, "known_limit": "Against measurements of liquid metals on crystals with a gap, this method's works of separation did worse than predicting no change. They are those of ideal, clean faces, and can be many times the measured ones, above all on diamond, SiC and nitrides. Our DFT code often warns that a k-mesh, which is shifted off Γ, lacks the crystal's symmetry. For 107 bulk crystals with that warning, the HSE06 gaps were within 0.1 eV of VASP's. Its effect on the slabs is untested.", "warnings": ["Nothing tests how far the two crystals would react in time, or whether this interface could be grown. Other faces, endings or oxygen contents can give very different values."], "substrate": {"formula": "RbBr", "space_group": "Fm-3m", "lattice_lengths_A": [6.857, 6.857, 6.857], "face": "(100)", "cells_in_the_ending": 1, "outer_planes_before_relaxing": "RbBr, RbBr at 3.4 Å", "on_the_relaxed_bare_face": "each element's outermost atom lies at a depth of 0.0 Å for Br and 0.0 Å for Rb", "hse06_gap_eV": 5.36, "r2scan_rvv10_gap_without_spin_orbit_coupling_eV": 4.85, "spin_orbit_coupling_included": true, "bare_ionisation_energy_eV": 6.38, "bare_electron_affinity_eV": 1.02}, "film": {"formula": "AuSn4", "space_group": "Ccce", "lattice_lengths_A": [6.533, 11.803, 6.516], "face": "(001)", "cells_in_the_ending": 1, "outer_planes_before_relaxing": "Sn₂, Au at 1.1 Å, Sn₂ at 2.2 Å", "on_the_relaxed_bare_face": "each element's outermost atom lies at a depth of 0.0 Å for Sn and 1.4 Å for Au", "note": "The lattice lengths are the unstrained crystal's, and the bare levels the strained film's.", "bare_work_function_eV": 4.3}, "fit": "3 cells of AuSn₄(001) on 5 of RbBr(100), with [110] along [001], in 117.5 Å² and 120 atoms; the film is strained by +2.9% and −1.2% in the plane and −0.7% along its normal", "values": {"electron_barrier_eV": 2.58, "hole_barrier_eV": 2.78, "work_of_separation_J_per_m2": 0.21, "shortest_distance_across_A": 3.43, "interface_dipole_eV": 0.7}, "standard_errors": {}, "definitions": {"electron_barrier_eV": "The substrate's conduction edge less the Fermi level.", "hole_barrier_eV": "The Fermi level less the substrate's valence edge.", "work_of_separation_J_per_m2": "The energy to part the interface into two relaxed slabs, with the film still strained.", "shortest_distance_across_A": "The shortest distance between an atom of the substrate and one of the film.", "interface_dipole_eV": "How far joining raises the film's levels against the substrate's, from where a common vacuum level puts them."}, "search": ["the learned potential PET-MAD, with D3's dispersion, relaxed 32 placings, and has a work of separation of 0.23 J/m² for this one", "RbBr ends, before relaxing and in one cell of its face, in RbBr, RbBr at 3.4 Å", "AuSn₄ ends, before relaxing and in one cell of its face, in Sn₂, Au at 1.1 Å, Sn₂ at 2.2 Å"], "other_endings": [], "bonding": "shortest distance across 3.43 Å (Sn–Br, the film's atom first); contacts within 1.17 times their covalent radii and 0.7 Å of both atoms' shortest: Sn–Rb 5.1 per nm² at 3.72–4.19 Å", "structure": {"cell_A": [[4.848, 4.848, 0.0], [-14.545, 9.697, 0.0], [0.0, 0.0, 46.08]], "symbols": "Rb Br Rb Br Rb Br Rb Br Rb Br Rb Br Rb Br Rb Br Rb Br Rb Br Rb Br Rb Br Rb Br Rb Br Rb Br Rb Br Rb Br Rb Br Rb Br Rb Br Rb Br Rb Br Rb Br Rb Br Rb Br Rb Br Rb Br Rb Br Rb Br Rb Br Sn Sn Au Sn Sn Sn Sn Au Sn Sn Sn Sn Au Sn Sn Sn Sn Au Sn Sn Sn Sn Au Sn Sn Sn Sn Au Sn Sn Sn Sn Au Sn Sn Sn Sn Au Sn Sn Sn Sn Au Sn Sn Sn Sn Au Sn Sn Sn Sn Au Sn Sn Sn Sn Au Sn Sn", "substrate_atoms": 60, "positions_from_the_learned_potential_A": [[-7.27, 12.12, 7.08], [-9.7, 9.7, 7.08], [-9.69, 9.71, 10.49], [-7.28, 12.12, 10.5], [-7.27, 12.12, 13.93], [-9.7, 9.7, 13.93], [-9.7, 9.7, 17.36], [-7.27, 12.12, 17.36], [-7.26, 12.1, 20.74], [-9.69, 9.68, 20.72], [-9.67, 9.66, 24.09], [-7.25, 12.09, 24.1], [-2.42, 7.27, 7.08], [-4.85, 4.85, 7.08], [-4.84, 4.86, 10.49], [-2.43, 7.27, 10.5], [-2.42, 7.27, 13.93], [-4.85, 4.85, 13.93], [-4.85, 4.85, 17.36], [-2.42, 7.27, 17.36], [-2.38, 7.26, 20.86], [-4.82, 4.86, 20.9], [-4.81, 4.92, 24.48], [-2.3, 7.28, 24.35], [-7.27, 7.27, 7.08], [-4.85, 9.7, 7.08], [-4.84, 9.71, 10.49], [-7.28, 7.27, 10.5], [-7.27, 7.27, 13.93], [-4.85, 9.7, 13.93], [-4.85, 9.7, 17.36], [-7.27, 7.27, 17.36], [-7.25, 7.25, 20.77], [-4.83, 9.68, 20.77], [-4.82, 9.73, 24.16], [-7.25, 7.25, 24.15], [2.42, 2.42, 7.08], [4.85, 4.85, 7.08], [-14.53, 9.71, 10.49], [2.42, 2.42, 10.5], [2.42, 2.42, 13.93], [0.0, 0.0, 13.93], [0.0, 0.0, 17.36], [2.42, 2.42, 17.36], [-12.12, 12.11, 20.78], [-9.7, 14.54, 20.76], [-9.68, 14.44, 24.15], [-12.09, 12.07, 24.15], [-2.42, 2.42, 7.08], [-0.0, 4.85, 7.08], [0.01, 4.86, 10.49], [-2.43, 2.42, 10.5], [-2.42, 2.42, 13.93], [-0.0, 4.85, 13.93], [-0.0, 4.85, 17.36], [-2.42, 2.42, 17.36], [-2.45, 2.4, 20.85], [-0.01, 4.81, 20.89], [0.01, 4.7, 24.47], [-2.5, 2.36, 24.32], [-5.63, 11.2, 38.98], [-7.2, 6.5, 39.0], [-6.43, 8.85, 37.8], [-4.39, 7.03, 37.09], [-8.47, 10.67, 37.09], [-5.2, 10.42, 35.84], [-7.66, 7.27, 35.85], [-5.62, 5.62, 34.82], [-4.69, 8.18, 33.8], [-8.17, 9.52, 33.8], [-5.5, 11.42, 32.66], [-7.36, 6.29, 32.67], [-6.43, 8.83, 31.67], [-4.43, 7.15, 30.52], [-8.47, 10.49, 30.62], [-5.23, 10.2, 29.39], [-7.74, 7.45, 29.4], [-5.75, 5.54, 28.63], [-5.19, 7.9, 27.36], [-7.73, 9.71, 27.4], [2.45, 3.12, 38.98], [-8.81, 12.97, 39.0], [-12.9, 10.47, 37.8], [-10.85, 8.65, 37.09], [-0.39, 2.59, 37.09], [-11.66, 12.04, 35.84], [-9.27, 13.73, 35.85], [-7.23, 12.08, 34.82], [-11.15, 9.8, 33.8], [-0.09, 1.44, 33.8], [2.59, 3.34, 32.66], [-8.98, 12.75, 32.67], [-12.89, 10.48, 31.67], [-10.86, 8.82, 30.61], [-0.36, 2.45, 30.54], [-11.61, 11.85, 29.39], [-9.27, 13.95, 29.41], [-7.25, 12.08, 28.71], [-11.63, 9.59, 27.39], [0.36, 1.7, 27.37], [-4.02, 4.73, 38.98], [-0.73, 4.89, 39.0], [0.03, 7.23, 37.8], [2.08, 5.41, 37.09], [-2.01, 9.06, 37.09], [-3.58, 3.96, 35.84], [-1.19, 5.65, 35.85], [0.85, 4.0, 34.82], [1.78, 6.57, 33.8], [-1.7, 7.91, 33.8], [-3.88, 4.95, 32.66], [-0.89, 4.67, 32.67], [0.04, 7.23, 31.58], [2.1, 5.57, 30.71], [-2.04, 8.89, 30.73], [-3.61, 3.82, 29.29], [-1.2, 5.77, 29.3], [0.93, 4.06, 28.64], [2.14, 6.3, 27.65], [-2.12, 8.14, 27.66]], "relaxed_positions_A": [[-7.27, 12.12, 7.08], [-9.7, 9.7, 7.08], [-9.69, 9.71, 10.49], [-7.28, 12.12, 10.5], [-7.27, 12.12, 13.93], [-9.7, 9.7, 13.93], [-9.7, 9.7, 17.36], [-7.27, 12.12, 17.36], [-7.26, 12.1, 20.73], [-9.69, 9.68, 20.72], [-9.67, 9.66, 24.05], [-7.25, 12.09, 24.09], [-2.42, 7.27, 7.08], [-4.85, 4.85, 7.08], [-4.84, 4.86, 10.49], [-2.43, 7.27, 10.5], [-2.42, 7.27, 13.93], [-4.85, 4.85, 13.93], [-4.85, 4.85, 17.36], [-2.42, 7.27, 17.36], [-2.38, 7.26, 20.86], [-4.82, 4.85, 20.91], [-4.81, 4.91, 24.45], [-2.31, 7.28, 24.38], [-7.27, 7.27, 7.08], [-4.85, 9.7, 7.08], [-4.84, 9.71, 10.49], [-7.28, 7.27, 10.5], [-7.27, 7.27, 13.93], [-4.85, 9.7, 13.93], [-4.85, 9.7, 17.36], [-7.27, 7.27, 17.36], [-7.24, 7.26, 20.76], [-4.82, 9.68, 20.76], [-4.81, 9.75, 24.13], [-7.24, 7.27, 24.14], [2.42, 2.42, 7.08], [4.85, 4.85, 7.08], [-14.53, 9.71, 10.49], [2.42, 2.42, 10.5], [2.42, 2.42, 13.93], [0.0, 0.0, 13.93], [0.0, 0.0, 17.36], [2.42, 2.42, 17.36], [-12.13, 12.1, 20.76], [-9.71, 14.53, 20.76], [-9.69, 14.43, 24.12], [-12.1, 12.06, 24.15], [-2.42, 2.42, 7.08], [-0.0, 4.85, 7.08], [0.01, 4.86, 10.49], [-2.43, 2.42, 10.5], [-2.42, 2.42, 13.93], [0.0, 4.85, 13.93], [0.0, 4.85, 17.36], [-2.42, 2.42, 17.36], [-2.45, 2.4, 20.85], [-0.01, 4.81, 20.9], [0.01, 4.72, 24.45], [-2.49, 2.36, 24.36], [-5.64, 11.2, 38.98], [-7.2, 6.5, 39.01], [-6.44, 8.85, 37.8], [-4.39, 7.03, 37.1], [-8.48, 10.67, 37.1], [-5.2, 10.42, 35.84], [-7.66, 7.27, 35.86], [-5.62, 5.62, 34.82], [-4.69, 8.18, 33.81], [-8.17, 9.52, 33.81], [-5.5, 11.42, 32.67], [-7.36, 6.29, 32.67], [-6.44, 8.83, 31.67], [-4.43, 7.17, 30.53], [-8.47, 10.5, 30.62], [-5.24, 10.2, 29.39], [-7.73, 7.48, 29.38], [-5.76, 5.56, 28.64], [-5.2, 7.89, 27.33], [-7.73, 9.74, 27.37], [2.44, 3.12, 38.98], [-8.82, 12.97, 39.01], [-12.9, 10.47, 37.8], [-10.86, 8.65, 37.1], [-0.4, 2.59, 37.1], [-11.67, 12.04, 35.84], [-9.28, 13.73, 35.86], [-7.24, 12.08, 34.82], [-11.16, 9.8, 33.81], [-0.09, 1.44, 33.81], [2.58, 3.33, 32.67], [-8.98, 12.75, 32.67], [-12.88, 10.49, 31.67], [-10.87, 8.82, 30.61], [-0.36, 2.45, 30.55], [-11.61, 11.83, 29.37], [-9.26, 13.96, 29.41], [-7.25, 12.08, 28.69], [-11.64, 9.57, 27.36], [0.37, 1.71, 27.34], [-4.02, 4.73, 38.98], [-0.74, 4.89, 39.01], [0.03, 7.23, 37.8], [2.07, 5.41, 37.1], [-2.01, 9.06, 37.1], [-3.59, 3.96, 35.84], [-1.2, 5.65, 35.86], [0.84, 4.0, 34.82], [1.77, 6.57, 33.81], [-1.71, 7.91, 33.81], [-3.88, 4.95, 32.67], [-0.9, 4.67, 32.67], [0.03, 7.23, 31.56], [2.1, 5.55, 30.74], [-2.04, 8.91, 30.75], [-3.64, 3.83, 29.29], [-1.18, 5.78, 29.31], [0.95, 4.04, 28.64], [2.19, 6.29, 27.68], [-2.18, 8.17, 27.69]], "largest_force_eV_per_A": 0.036}, "run_times": ["structure search with the learned potential PET-MAD and D3 (120 atoms): 143 s on 16 vCPUs (AMD EPYC).", "r²SCAN+rVV10 potentials and edges of a bulk crystal in our DFT code (2 atoms): 4 s on 16 vCPUs (AMD EPYC).", "HSE06 band edges of a bulk crystal in our DFT code (2 atoms): 5 s on 16 vCPUs (AMD EPYC).", "r²SCAN+rVV10 relaxation of a slab in our DFT code, 3 runs (60 to 120 atoms): 44 to 304 s each on 16 vCPUs (AMD EPYC, Intel Xeon).", "r²SCAN+rVV10 single point of a slab in our DFT code, 3 runs (60 to 120 atoms): 29 to 254 s each on 16 vCPUs (AMD EPYC)."]}